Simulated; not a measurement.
{"series": "Adsorption of compounds of C on amorphous HfO₂ with 6.7 OH per nm²", "what_changes": "the ligands", "about": "These values are gathered from the members' own records, and the series may have further members that aren't given here. A pair of members is compared in the methods that have both. The methods disagree on it if two put it in opposite orders, each by more than any stated margin, and it's otherwise too close to tell if one is within that margin. Signs are counted likewise. A percentage is null where the mean size is within the margin. Agreement between methods doesn't show that they're right.", "quantities": [{"quantity": "adsorption energy, in eV", "methods_and_checks": ["Plane-wave PAW DFT, with one adsorbate in a periodic slab's cell. A learned potential proposed the poses, r²SCAN+rVV10 relaxed the best, and the other functionals took its lowest structure, which they relaxed again on metals and left as it was elsewhere, so another form may be lower in them. Each value is for the lowest structure found in which the adsorbate stays whole, counted from the clean slab and the free adsorbate, and is negative for binding. A member that reacted in every start, or in effect in its lowest structure, is missing. Reactions weren't searched for and no barrier was calculated, so a member with no remark on a lower product may be only metastable too. Members can also differ in their cell, as each one's coverage shows, and unlike surfaces in their slab's thickness and in how fully they're ended."], "members": [{"member": "CH4", "note": "0.8 per nm²; no bond to the surface, reaching below the outermost atoms; its class is unchecked against measurements", "r²SCAN+rVV10": -0.29, "rev-vdW-DF2": -0.24, "RPBE-D3": -0.33, "HSE06-D3": -0.34, "ωB97M-V": -0.32}, {"member": "CH3F", "note": "0.8 per nm²; F bonded to the surface's Hf at 2.42 Å, reaching below the outermost atoms; its class is unchecked against measurements", "r²SCAN+rVV10": -0.64, "rev-vdW-DF2": -0.48, "RPBE-D3": -0.42, "HSE06-D3": -0.55, "ωB97M-V": -0.65}, {"member": "CH2F2", "note": "0.8 per nm²; F bonded to the surface's Hf at 2.56 Å, reaching below the outermost atoms; its class is unchecked against measurements", "r²SCAN+rVV10": -0.68, "rev-vdW-DF2": -0.48, "RPBE-D3": -0.39, "HSE06-D3": -0.54, "ωB97M-V": -0.69}, {"member": "CHF3", "note": "0.8 per nm²; F bonded to the surface's Hf at 2.69 Å, reaching below the outermost atoms; its class is unchecked against measurements", "r²SCAN+rVV10": -0.68, "rev-vdW-DF2": -0.51, "RPBE-D3": -0.46, "HSE06-D3": -0.56, "ωB97M-V": -0.7}, {"member": "CF4", "note": "0.8 per nm²; F partly bonded to the surface's Hf at 2.94 Å, reaching below the outermost atoms; its class is unchecked against measurements", "r²SCAN+rVV10": -0.39, "rev-vdW-DF2": -0.23, "RPBE-D3": -0.17, "HSE06-D3": -0.28, "ωB97M-V": -0.38}], "agreement": {"margin": 0.05, "all methods": {"on_each_member's_sign": {"agree": 5, "disagree": 0}, "on_each_pair's_order": {"agree": 6, "disagree": 1, "too_close_to_tell": 3}}, "rev-vdW-DF2 against r²SCAN+rVV10": {"on_each_member's_sign": {"agree": 5, "disagree": 0}, "on_each_pair's_order": {"agree": 6, "disagree": 0, "too_close_to_tell": 4}, "mean_difference": 0.148, "mean_absolute_difference_as_percent_of_the_mean_size": 27.6, "mean_absolute_difference_in_changes_between_members_as_percent_of_their_mean_size": 29.0}, "RPBE-D3 against r²SCAN+rVV10": {"on_each_member's_sign": {"agree": 5, "disagree": 0}, "on_each_pair's_order": {"agree": 6, "disagree": 1, "too_close_to_tell": 3}, "mean_difference": 0.182, "mean_absolute_difference_as_percent_of_the_mean_size": 36.9, "mean_absolute_difference_in_changes_between_members_as_percent_of_their_mean_size": 61.7}, "HSE06-D3 against r²SCAN+rVV10": {"on_each_member's_sign": {"agree": 5, "disagree": 0}, "on_each_pair's_order": {"agree": 6, "disagree": 1, "too_close_to_tell": 3}, "mean_difference": 0.082, "mean_absolute_difference_as_percent_of_the_mean_size": 19.0, "mean_absolute_difference_in_changes_between_members_as_percent_of_their_mean_size": 38.3}, "ωB97M-V against r²SCAN+rVV10": {"on_each_member's_sign": {"agree": 5, "disagree": 0}, "on_each_pair's_order": {"agree": 7, "disagree": 0, "too_close_to_tell": 3}, "mean_difference": -0.012, "mean_absolute_difference_as_percent_of_the_mean_size": 3.0, "mean_absolute_difference_in_changes_between_members_as_percent_of_their_mean_size": 8.4}}}]}